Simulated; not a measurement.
{"film": "amorphous In–Ga–Zn oxide (In:Ga:Zn = 1:4:1)", "defect": "one Cl in place of an O", "series": "Cl atoms in place of O in amorphous In–Ga–Zn oxide (In:Ga:Zn = 1:4:1), from site to site", "method": "Plane-wave PAW DFT in our DFT code, at the one k-point (¼, ¼, ¼) and at the film's own fixed lattice. r²SCAN found the structures, with the middle of a smooth cutoff at 330 eV in the searches and then at 540 eV. HSE06, DD-PBE0 and HISS are single points at those structures, at 510 eV. DD-PBE0 has 1/ε∞ = 0.294 of exact exchange, by the film's calculated ε∞, and HISS is a double range-separated hybrid. An even number of electrons was relaxed without spin, and then tested for a lower magnetic state in r²SCAN, but not in the hybrids. \"HSE06, relaxed\" is no single point, but has each structure converged again in HSE06. At each charge DFT relaxed starting structures about the site. Where a first round of those gave a form of the wanted sort, with an even number of electrons, a learned potential proposed more. The lowest form of that sort was taken, which needn't be the lowest in the cell. Where hops were searched, it then settled, step by step, into any lower minimum that it reaches with its charge kept, either over less than 0.2 eV or, if that minimum is no hop away, by a way no higher than its lowest hop. The film wasn't annealed about it. At +1 it's the ion Cl⁻ at the chosen O's site, or within 2.5 Å of it. At −1, r²SCAN searched for a form that traps two further electrons on metals, of which one lies within 4.2 Å of that site or of the ion. Where there is none, or the level (+1/−1) lies over the conduction edge, it's a shallow donor as far as this search shows, and any such trap is at most metastable. Its starts had the ion at or beside its site, so that form and level are for an ion that has had no time to diffuse away. Parting into a neutral vacancy and a distant ion is often lower, and is estimated apart, where both were calculated. That adds the vacancy's formation energy to that of the added ion that is its cell's lowest in r²SCAN, with no interaction or barrier. Charge 0 wasn't searched, since all three traps of one electron that we tested gave it to the band in a larger cell. A hop moves the defect by over 1.5 Å, or changes which anions are bonded to each other. It keeps its charge all the way, and in r²SCAN has a barrier back of at least 0.15 eV. Ways on which the charge leaves for a band weren't aimed at, and don't count. A move of under 2.5 Å counts only if the ion both loses a metal and gains one. Changing places with an O was hardly searched. A hop may only cross the void that it's in, and leaving that can take several times as much, so the lowest doesn't show how mobile it is. Its hops were aimed at places between the film's atoms. Most leave its own site vacant, though an O may move in. Those by way of a second vacancy, which may be far lower, weren't searched. A hop's barrier is r²SCAN's highest saddle over the start, with no zero-point energy or correction for images. Where it has several, those within 0.1 eV of that one were tested too, and some lower ones, as where its prefactor is large. Its rate adds the waiting time over any of them that lengthens the wait by a quarter or more in some method. An untested one may still be the slowest. A rate is along that one way, and counts no time in any minimum but the start. A hop's end may fall further. A single hop may be undone, so these aren't the activation energies of diffusion. Climbing-image nudged elastic bands (NEBs) ran towards the likeliest neighbouring minima. A saddle was sought at each hump, and any that converged was relaxed down both sides, until saddles, or NEBs with no hump, joined the two ends, or a few rounds had run. The lowest hops found are given, with each sort of end in turn. Rates are from harmonic transition-state theory with quantum modes and no thermal expansion, times Skodje and Truhlar's tunnelling factor for a parabolic barrier. A prefactor is one saddle's rate divided by exp(−barrier/kT), so it includes the zero-point energy, which the barrier leaves out. Every method's rate has r²SCAN's prefactor, in which any other mode within 15 cm⁻¹ of zero counts as 15. The modes are the whole cell's, at the lower cutoff. Structures and charges are r²SCAN's. A way that was still unjoined after a few rounds of NEBs was dropped, unless those put it under every joined hop, in which case more were run. In, Ga and Zn count as bonded to O, F or N within 2.65, 2.35 and 2.5 Å, and to Cl within 0.35 more. Two anions are bonded within 2.1 Å, or 2.3 with Cl. A metal's count of O leaves out an added O₂. Its bond to O is broken or made if it passes that length by 0.15 Å on both sides.", "film's_making": "The film is modelled by 8 cubic, periodic and stoichiometric cells of 174 atoms, with no surface and no hydrogen of their own. A learned potential cooled each from a melt, at 10 K/ps from 1,900 to 700 K, at no pressure. r²SCAN relaxed the cells to zero pressure, though a cube keeps a shear stress of about 1 GPa, and aged them: it put a vacancy (neutral, and +2) or a proton at each O, or a hydride beside each metal atom, relaxed, undid that and relaxed again, and kept any form that was over 0.04 eV lower with no O–O or metal–metal bond. A wider search can still find lower ones. A sputtered or ALD film isn't made so, and its structure may differ.", "known_errors": "At 14 sites of seven such defects in two compositions, r²SCAN's search was repeated with about twice the starts and paths. Two, of F and Cl in an O's place, found lower starts and hadn't ended. Of the others' 14 lowest barriers, eight stayed within 0.05 eV, and six fell, by 3 to 23%, so a lower hop is often missed. Converged again in cells four times as large, in r²SCAN at the lower cutoff, 13 barriers moved by 0.06 eV (root mean square; 4% of their mean), and one of them by about 20%. Another, which moves 26 atoms, didn't converge there. At the same structures, 94 r²SCAN barriers, none of them O₂'s, differed in VASP by 0.05 eV (root mean square; 4% of their mean), and the oxide ion's by 9%. Against the RPA at the same structures, 131 barriers of F, Cl, N₂ and the oxide ion differed by 8% in r²SCAN, 4% in HSE06, 5% in DD-PBE0 and 14% in HISS (root mean squares, over their mean of 1.3 eV). These defects' prefactors weren't tested, and nor was the harmonic approximation.", "lab_check": "We know of no measured barrier or rate that is surely this defect's, so these values are unchecked.", "cell": {"atoms": "In12 Ga48 Zn12 O102", "side_Å": 12.95, "film's_density_g/cm³": 5.53}, "site": "cell 3, site 134 (InGaZn), an O that was chosen at random, apart from its cell's others", "charges": [{"charge": "+1", "start": {"it_is": "a chloride ion", "its_anions": [{"atom": "Cl", "its_metals_(and_how_many_O_each_has)": "Zn at 2.43 Å (3 O), Ga at 2.54 Å (4 O), In at 2.76 Å (5 O)", "Bader_charge_e": -0.67}]}, "search": "18 relaxations at neighbouring places, 19 NEBs and 9 saddles, some of which may be the same", "hops": [{"hop": "Cl moves to another place", "its_move_Å": 2.9, "its_metals": {"kept": "Zn", "lost": "InGa", "gained": "GaZn"}, "from_its_site_at_the_start_and_the_end_Å": [0.3, 2.7], "an_O_ends_within_1_Å_of_where_it_was": false, "saddles_on_the_way": 1, "film's_change": {"furthest_move": "Cl by 2.90 Å", "move_over_0.5_Å": "1 Cl, 3 O, 3 Zn and 2 Ga", "bonds_broken": "1 In–O, 1 Ga–O and 3 Zn–O", "bonds_made": "1 In–O, 2 Ga–O and 1 Zn–O"}, "saddle": {"its_unstable_mode_moves_most": "O", "its_anions": [{"atom": "Cl", "its_metals_(and_how_many_O_each_has)": "Zn at 2.41 Å (3 O), Zn at 2.45 Å (3 O), Ga at 2.46 Å (4 O)", "Bader_charge_e": -0.67}], "moving_O's_metals": "Ga at 1.83 Å (4 O), Zn at 1.86 Å (4 O), Zn at 1.97 Å (3 O)", "atoms_within_3.5_Å_of_the_moving_O_xyz": "O 0.00 0.00 0.00; Ga 1.42 -1.13 0.26; Zn -1.27 1.35 0.15; Zn -0.70 -1.29 -1.32; O 0.49 -2.51 -0.44; O 1.97 -0.39 1.86; O -2.46 -0.09 1.27; Cl 1.10 -0.31 -2.60; Ga 1.67 1.45 1.87; O 0.77 2.75 0.74; O -2.07 1.76 -1.54; Ga -1.81 -1.60 2.00; O 0.02 1.48 2.89; O 3.12 -1.30 -0.46; O -2.44 -1.53 -1.85", "imaginary_wavenumber_cm⁻¹": 69}, "end": {"it_is": "a chloride ion", "its_anions": [{"atom": "Cl", "its_metals_(and_how_many_O_each_has)": "Zn at 2.38 Å (3 O), Zn at 2.47 Å (3 O), Ga at 2.52 Å (4 O)", "Bader_charge_e": -0.66}]}, "end_over_the_start_eV": {"r²SCAN": 0.8, "HSE06": 0.88, "DD-PBE0": 0.88, "HISS": 0.95, "HSE06, relaxed": 0.87}, "barrier_eV": {"r²SCAN": 1.56, "HSE06": 1.55, "DD-PBE0": 1.51, "HISS": 1.48, "HSE06, relaxed": 1.53}, "barrier's_range_across_methods": {"eV": 0.08, "percent_of_their_mean": 5}, "zero-point_change_eV": 0.06, "rates": {"100 °C": {"prefactor_THz": 3.1, "log10_of_the_rate_per_second": {"r²SCAN": -8.5, "HSE06": -8.4, "DD-PBE0": -7.9, "HISS": -7.5, "HSE06, relaxed": -8.1}, "range_in_decades": 1.1}, "250 °C": {"prefactor_THz": 4.4, "log10_of_the_rate_per_second": {"r²SCAN": -2.3, "HSE06": -2.2, "DD-PBE0": -1.9, "HISS": -1.6, "HSE06, relaxed": -2.1}, "range_in_decades": 0.8}, "400 °C": {"prefactor_THz": 5.1, "log10_of_the_rate_per_second": {"r²SCAN": 1.1, "HSE06": 1.1, "DD-PBE0": 1.4, "HISS": 1.7, "HSE06, relaxed": 1.3}, "range_in_decades": 0.6}}}], "barriers_of_the_other_hops_that_were_found,_in_r²SCAN_at_the_lower_cutoff_eV": [2.71, 3.39]}], "note_on_the_runs": "A run of rough relaxations has up to four, with the time of all and the steps of the longest.", "run_times": ["rough r²SCAN relaxations of a search, in our DFT code, 5 runs (174 atoms): 318 to 2,231 s each on 4 vCPUs (AMD EPYC, Intel Xeon).", "rough r²SCAN bands, with their saddles and descents, in our DFT code, 19 runs (174 atoms): 193 to 3,207 s each on 4 vCPUs (AMD EPYC, AMD EPYC 9755, Intel Xeon).", "r²SCAN saddle search and single point, in our DFT code (174 atoms): 406 s on 8 vCPUs (AMD EPYC 9755).", "single points in HSE06, DD-PBE0, HISS, with the search for lower states, in our DFT code, 2 runs (174 atoms): 42 to 43 s each on one H100.", "HSE06 saddle search and single point, in our DFT code (174 atoms): 33 s on one H100.", "r²SCAN relaxation and single point, in our DFT code (174 atoms): 296 s on 8 vCPUs (AMD EPYC 9755).", "HSE06 relaxation and single point, in our DFT code (174 atoms): 24 s on one H100.", "the whole cell's rough r²SCAN force constants, by finite differences, in our DFT code, 2 runs (174 atoms): 179 to 203 s each on one H100."]}